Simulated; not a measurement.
{"series": "Adsorption of the hydrides of group 15 on 4H-SiC(0001), with one OH on each top Si atom", "what_changes": "the element", "about": "These values are gathered from the members' own records, and the series may have further members that aren't given here. A pair of members is compared in the methods that have both. The methods disagree on it if two put it in opposite orders, each by more than any stated margin, and it's otherwise too close to tell if one is within that margin. Signs are counted likewise. A percentage is null where the mean size is within the margin. Agreement between methods doesn't show that they're right.", "quantities": [{"quantity": "adsorption energy, in eV", "methods_and_checks": ["Plane-wave PAW DFT, with one adsorbate in a periodic slab's cell. A learned potential proposed the poses, r²SCAN+rVV10 relaxed the best, and the other functionals took its lowest structure, which they relaxed again on metals and left as it was elsewhere, so another form may be lower in them. Each value is for the lowest structure found in which the adsorbate stays whole, counted from the clean slab and the free adsorbate, and is negative for binding. A member that reacted in every start, or in effect in its lowest structure, is missing. Reactions weren't searched for and no barrier was calculated, so a member with no remark on a lower product may be only metastable too. Members can also differ in their cell, as each one's coverage shows, and unlike surfaces in their slab's thickness and in how fully they're ended."], "members": [{"member": "NH3", "note": "1.0 per nm²; hydrogen-bonded; its class is unchecked against measurements", "r²SCAN+rVV10": -0.46, "rev-vdW-DF2": -0.44, "RPBE-D3": -0.37, "HSE06-D3": -0.45, "ωB97M-V": -0.39}, {"member": "PH3", "note": "1.0 per nm²; no bond to the surface; its class is unchecked against measurements", "r²SCAN+rVV10": -0.2, "rev-vdW-DF2": -0.18, "RPBE-D3": -0.18, "HSE06-D3": -0.23, "ωB97M-V": -0.22}, {"member": "AsH3", "note": "1.0 per nm²; no bond to the surface; its class is unchecked against measurements", "r²SCAN+rVV10": -0.21, "rev-vdW-DF2": -0.18, "RPBE-D3": -0.2, "HSE06-D3": -0.26, "ωB97M-V": -0.23}], "agreement": {"margin": 0.05, "all methods": {"on_each_member's_sign": {"agree": 3, "disagree": 0}, "on_each_pair's_order": {"agree": 2, "disagree": 0, "too_close_to_tell": 1}}, "rev-vdW-DF2 against r²SCAN+rVV10": {"on_each_member's_sign": {"agree": 3, "disagree": 0}, "on_each_pair's_order": {"agree": 2, "disagree": 0, "too_close_to_tell": 1}, "mean_difference": 0.0233, "mean_absolute_difference_as_percent_of_the_mean_size": 8.0, "mean_absolute_difference_in_changes_between_members_as_percent_of_their_mean_size": 3.8}, "RPBE-D3 against r²SCAN+rVV10": {"on_each_member's_sign": {"agree": 3, "disagree": 0}, "on_each_pair's_order": {"agree": 2, "disagree": 0, "too_close_to_tell": 1}, "mean_difference": 0.04, "mean_absolute_difference_as_percent_of_the_mean_size": 13.8, "mean_absolute_difference_in_changes_between_members_as_percent_of_their_mean_size": 30.8}, "HSE06-D3 against r²SCAN+rVV10": {"on_each_member's_sign": {"agree": 3, "disagree": 0}, "on_each_pair's_order": {"agree": 2, "disagree": 0, "too_close_to_tell": 1}, "mean_difference": -0.0233, "mean_absolute_difference_as_percent_of_the_mean_size": 10.3, "mean_absolute_difference_in_changes_between_members_as_percent_of_their_mean_size": 23.1}, "ωB97M-V against r²SCAN+rVV10": {"on_each_member's_sign": {"agree": 3, "disagree": 0}, "on_each_pair's_order": {"agree": 2, "disagree": 0, "too_close_to_tell": 1}, "mean_difference": 0.01, "mean_absolute_difference_as_percent_of_the_mean_size": 12.6, "mean_absolute_difference_in_changes_between_members_as_percent_of_their_mean_size": 34.6}}}]}